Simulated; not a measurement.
{"film": "amorphous Ga₂O₃", "defect": "one added O", "series": "Added O atoms in amorphous Ga₂O₃, from site to site", "method": "Plane-wave PAW DFT in our DFT code, at the one k-point (¼, ¼, ¼) and at the film's own fixed lattice. r²SCAN found the structures, with the middle of a smooth cutoff at 330 eV in the searches and then at 540 eV. HSE06, DD-PBE0 and HISS are single points at those structures, at 510 eV. DD-PBE0 has 1/ε∞ = 0.307 of exact exchange, by the film's calculated ε∞, and HISS is a double range-separated hybrid. An even number of electrons was relaxed without spin, and then tested for a lower magnetic state in r²SCAN, but in the hybrids only at a peroxide's saddles with a narrow gap. \"HSE06, relaxed\" is no single point, but has each structure converged again in HSE06. At each charge DFT relaxed starting structures about the site. Where a first round of those gave a form of the wanted sort, with an even number of electrons, a learned potential proposed more. The lowest form of that sort was taken, which needn't be the lowest in the cell. Where hops were searched, it then settled, step by step, into any lower minimum that it reaches with its charge kept, either over less than 0.2 eV or, if that minimum is no hop away, by a way no higher than its lowest hop. The film wasn't annealed about it. At −2 the added O is an oxide ion like the rest, and is taken to be the one that is left over when all O are matched to the perfect film's sites by the least movement. At 0 two O are bonded, as a peroxide. The first starts lay within about 3.5 Å of the chosen O, and were followed wherever they relaxed to. The charge −1, which has one hole within 4.2 Å of the added O, was searched from their forms. A single hole counts as trapped if two atoms have at least 0.45 of its spin in r²SCAN, by Hirshfeld's moments. r²SCAN tends to spread a hole, and to distort the film too little about it. It may find none where a hybrid would, and the hybrids' single points may bind one too weakly. That, or a missed form, would make the correlation energy U too low. So a hole was also relaxed in HSE06 directly, with the metals pushed back from one O near the defect, and the spin set there. It began from r²SCAN's lowest minimum, or from the form with no hole, and r²SCAN's starts may include its result. In \"HSE06, relaxed\", levels and comparisons between sites take the lower of the two forms, unless that hole went over 4.2 Å away. Where it's over 0.1 eV the lower, those comparisons leave out the other methods' values that involve this charge, as a film's means always do. They leave out those values in every method where HSE06's hole didn't stay at the defect, and r²SCAN's lies over 0.2 eV above one that spread or went elsewhere. A hop moves the defect by over 1.5 Å, or changes which anions are bonded to each other. It keeps its charge all the way, and in r²SCAN has a barrier back of at least 0.15 eV. Ways on which the charge leaves for a band weren't aimed at, and don't count. An oxide ion often moves by pushing on the next, so any O within 3 Å of it may make that move. But where the spare's own place moves no more than 1.5 Å, it's called a rearrangement, and isn't ranked among the ion's hops. A peroxide's paths were searched without spin, so a lower one on which its two holes part would be missed. A hop's barrier is r²SCAN's highest saddle over the start, with no zero-point energy or correction for images. Where it has several, those within 0.1 eV of that one were tested too, and some lower ones, as where its prefactor is large. So was every saddle at which a peroxide's bond is over 1.6 Å long, or shared with a third O, as the hybrids raise those. Its rate adds the waiting time over any of them that lengthens the wait by a quarter or more in some method. An untested one may still be the slowest. A rate is along that one way, and counts no time in any minimum but the start. A hop's end may fall further. A single hop may be undone, so these aren't the activation energies of diffusion. Climbing-image nudged elastic bands (NEBs) ran towards the likeliest neighbouring minima. A saddle was sought at each hump, and any that converged was relaxed down both sides, until saddles, or NEBs with no hump, joined the two ends, or a few rounds had run. The lowest hops found are given, with each sort of end in turn. Rates are from harmonic transition-state theory with quantum modes and no thermal expansion, times Skodje and Truhlar's tunnelling factor for a parabolic barrier. A prefactor is one saddle's rate divided by exp(−barrier/kT), so it includes the zero-point energy, which the barrier leaves out. Every method's rate has r²SCAN's prefactor, in which any other mode within 15 cm⁻¹ of zero counts as 15. The modes are the whole cell's, at the lower cutoff. Structures and charges are r²SCAN's. A way that was still unjoined after a few rounds of NEBs was dropped, unless those put it under every joined hop, in which case more were run. In, Ga and Zn count as bonded to O, F or N within 2.65, 2.35 and 2.5 Å, and to Cl within 0.35 more. Two anions are bonded within 2.1 Å, or 2.3 with Cl. A metal's count of O leaves out an added O₂. Its bond to O is broken or made if it passes that length by 0.15 Å on both sides.", "film's_making": "The film is modelled by 8 cubic, periodic and stoichiometric cells of 180 atoms, with no surface and no hydrogen of their own. A learned potential cooled each from a melt, at 10 K/ps from 1,900 to 700 K, at no pressure. r²SCAN relaxed the cells to zero pressure, though a cube keeps a shear stress of about 1 GPa, and aged them: it put a vacancy (neutral, and +2) or a proton at each O, or a hydride beside each metal atom, relaxed, undid that and relaxed again, and kept any form that was over 0.04 eV lower with no O–O or metal–metal bond. A wider search can still find lower ones. A sputtered or ALD film isn't made so, and its structure may differ.", "known_errors": "At 14 sites of seven such defects in two compositions, r²SCAN's search was repeated with about twice the starts and paths. Two, of F and Cl in an O's place, found lower starts and hadn't ended. Of the others' 14 lowest barriers, eight stayed within 0.05 eV, and six fell, by 3 to 23%, so a lower hop is often missed. Converged again in cells four times as large, in r²SCAN at the lower cutoff, 13 barriers moved by 0.06 eV (root mean square; 4% of their mean), and one of them by about 20%. Another, which moves 26 atoms, didn't converge there. At the same structures, 94 r²SCAN barriers, none of them O₂'s, differed in VASP by 0.05 eV (root mean square; 4% of their mean), and the oxide ion's by 9%. Against the RPA at the same structures, 131 barriers of F, Cl, N₂ and the oxide ion differed by 8% in r²SCAN, 4% in HSE06, 5% in DD-PBE0 and 14% in HISS (root mean squares, over their mean of 1.3 eV). But 31 of a peroxide were on average 5% under the RPA's in r²SCAN, and 28% over it in HSE06, 33% in DD-PBE0 and 55% in HISS. These defects' prefactors weren't tested, and nor was the harmonic approximation.", "lab_check": "We know of no measured barrier or rate that is surely this defect's, so these values are unchecked.", "cell": {"atoms": "Ga72 O108", "side_Å": 12.87, "film's_density_g/cm³": 5.26}, "site": "cell 5, site 112, an O that was chosen at random, apart from its cell's others", "charges": [{"charge": "−2", "start": {"it_is": "an oxide ion", "its_anions": [{"atom": "O", "its_metals_(and_how_many_O_each_has)": "Ga at 1.87 Å (4 O), Ga at 1.95 Å (5 O), Ga at 1.98 Å (5 O)", "Bader_charge_e": -1.31}]}, "other_charges'_lowest_forms,_with_electrons_at_the_conduction_edge": {"0": {"away_Å": 3.6, "over_this_start,_with_that_move_but_no_barrier_eV": {"r²SCAN": 3.37, "HSE06": 3.84, "DD-PBE0": 4.98, "HISS": 4.87, "HSE06, relaxed": 3.89}}, "−1": {"away_Å": 0.5, "over_this_start,_with_that_move_but_no_barrier_eV": {"HSE06, relaxed": 2.52}}}, "search": "22 relaxations at neighbouring places, 18 NEBs and 18 saddles, some of which may be the same", "hops": [{"hop": "the spare oxide ion moves on", "the_spare's_place_moves,_whichever_O_takes_it,_by_Å": 2.43, "saddles_on_the_way": 4, "film's_change": {"furthest_move": "O by 2.43 Å", "move_over_0.5_Å": "4 O and 3 Ga", "bonds_broken": "4 Ga–O", "bonds_made": "6 Ga–O"}, "saddle": {"its_unstable_mode_moves_most": "O", "moving_O's_metals": "Ga at 1.81 Å (4 O), Ga at 1.91 Å (6 O)", "atoms_within_3.5_Å_of_the_moving_O_xyz": "O 0.00 0.00 0.00; Ga -0.42 -0.30 -1.73; Ga -1.21 0.26 1.45; Ga 0.99 2.13 0.30; Ga 0.54 -2.16 1.03; O 0.04 1.73 1.84; O -0.61 -1.41 2.23; O 1.57 -2.37 -0.49; O -1.90 0.74 -2.08; O 2.07 -1.26 1.73; O 0.91 0.19 -2.85; O -2.77 -1.04 0.56; O -0.78 -2.10 -2.08; O -2.77 1.44 0.60; O 0.90 2.67 -1.54; O 2.79 1.64 0.50; Ga -3.19 -0.05 -0.95", "imaginary_wavenumber_cm⁻¹": 136}, "end": {"it_is": "an oxide ion", "its_anions": [{"atom": "O", "its_metals_(and_how_many_O_each_has)": "Ga at 1.88 Å (5 O), Ga at 1.93 Å (5 O), Ga at 1.98 Å (5 O)", "Bader_charge_e": -1.35}]}, "end_over_the_start_eV": {"r²SCAN": 0.31, "HSE06": 0.41, "DD-PBE0": 0.49, "HISS": 0.66, "HSE06, relaxed": 0.42}, "barrier_eV": {"r²SCAN": 0.62, "HSE06": 0.75, "DD-PBE0": 0.84, "HISS": 1.02, "HSE06, relaxed": 0.76}, "barrier's_range_across_methods": {"eV": 0.4, "percent_of_their_mean": 51}, "zero-point_change_eV": -0.09, "other_saddles_that_slow_it": [{"over_r²SCAN's_highest_eV": {"r²SCAN": -0.11, "HSE06": -0.14, "DD-PBE0": -0.15, "HISS": -0.2}, "imaginary_wavenumber_cm⁻¹": 72, "zero-point_change_eV": -0.07, "prefactor_THz": {"100 °C": 13.0, "250 °C": 9.2, "400 °C": 8.0}}], "rates": {"100 °C": {"prefactor_THz": 52.0, "log10_of_the_rate_per_second": {"r²SCAN": 5.3, "HSE06": 3.5, "DD-PBE0": 2.4, "HISS": -0.1, "HSE06, relaxed": 3.4}, "range_in_decades": 5.4}, "250 °C": {"prefactor_THz": 32.0, "log10_of_the_rate_per_second": {"r²SCAN": 7.4, "HSE06": 6.2, "DD-PBE0": 5.4, "HISS": 3.6, "HSE06, relaxed": 6.1}, "range_in_decades": 3.8}, "400 °C": {"prefactor_THz": 26.0, "log10_of_the_rate_per_second": {"r²SCAN": 8.6, "HSE06": 7.7, "DD-PBE0": 7.0, "HISS": 5.7, "HSE06, relaxed": 7.6}, "range_in_decades": 2.9}}, "notes": ["Its rates count the other saddle given too, while the barrier and the prefactor beside them are those of r²SCAN's highest alone. A height over it is from single points at both saddles, as the search left them, with spin tested only at a narrow gap. Relaxed HSE06 takes HSE06's."]}, {"hop": "the spare oxide ion moves on", "the_spare's_place_moves,_whichever_O_takes_it,_by_Å": 5.72, "saddles_on_the_way": 5, "film's_change": {"furthest_move": "O by 3.58 Å", "move_over_0.5_Å": "3 O and 1 Ga", "bonds_broken": "4 Ga–O", "bonds_made": "5 Ga–O"}, "saddle": {"its_unstable_mode_moves_most": "O", "moving_O's_metals": "Ga at 1.97 Å (5 O), Ga at 2.19 Å (5 O), Ga at 2.19 Å (6 O), Ga at 2.21 Å (5 O)", "atoms_within_3.5_Å_of_the_moving_O_xyz": "O 0.00 0.00 0.00; Ga -1.70 0.48 0.88; Ga -1.01 0.44 -1.89; Ga 0.80 2.04 0.06; Ga -0.16 -1.91 1.09; O -0.73 1.84 1.72; O -2.52 0.06 -0.82; O -0.41 2.19 -1.44; O 0.43 -0.53 -2.59; O -1.82 -1.20 1.61; Ga 1.38 -1.80 -1.64; O 0.90 -2.77 -0.15; O 2.89 -0.81 -1.06; O 1.82 2.37 1.61; O 2.86 -0.47 1.80; O 0.65 -2.00 2.80", "imaginary_wavenumber_cm⁻¹": 114}, "end": {"it_is": "an oxide ion", "its_anions": [{"atom": "O", "its_metals_(and_how_many_O_each_has)": "Ga at 1.93 Å (5 O), Ga at 1.93 Å (5 O), Ga at 1.96 Å (5 O)", "Bader_charge_e": -1.34}]}, "end_over_the_start_eV": {"r²SCAN": 0.4, "HSE06": 0.46, "DD-PBE0": 0.51, "HISS": 0.63, "HSE06, relaxed": 0.45}, "barrier_eV": {"r²SCAN": 0.93, "HSE06": 1.06, "DD-PBE0": 1.16, "HISS": 1.41, "HSE06, relaxed": 1.06}, "barrier's_range_across_methods": {"eV": 0.49, "percent_of_their_mean": 43}, "zero-point_change_eV": -0.12, "other_saddles_that_slow_it": [{"over_r²SCAN's_highest_eV": {"r²SCAN": -0.42, "HSE06": -0.44, "DD-PBE0": -0.48, "HISS": -0.59}, "imaginary_wavenumber_cm⁻¹": 72, "zero-point_change_eV": -0.07, "prefactor_THz": {"100 °C": 13.0, "250 °C": 9.2, "400 °C": 8.0}}], "rates": {"100 °C": {"prefactor_THz": 5900.0, "log10_of_the_rate_per_second": {"r²SCAN": 3.3, "HSE06": 1.5, "DD-PBE0": 0.1, "HISS": -3.3, "HSE06, relaxed": 1.4}, "range_in_decades": 6.6}, "250 °C": {"prefactor_THz": 3600.0, "log10_of_the_rate_per_second": {"r²SCAN": 6.6, "HSE06": 5.4, "DD-PBE0": 4.4, "HISS": 1.9, "HSE06, relaxed": 5.3}, "range_in_decades": 4.7}, "400 °C": {"prefactor_THz": 2900.0, "log10_of_the_rate_per_second": {"r²SCAN": 8.4, "HSE06": 7.5, "DD-PBE0": 6.7, "HISS": 4.9, "HSE06, relaxed": 7.4}, "range_in_decades": 3.6}}, "notes": ["Its prefactor is unusually large, as the modes are much softer at the saddle. The harmonic rate may be too high.", "Its rates count the other saddle given too, while the barrier and the prefactor beside them are those of r²SCAN's highest alone. A height over it is from single points at both saddles, as the search left them, with spin tested only at a narrow gap. Relaxed HSE06 takes HSE06's."]}], "barriers_of_the_other_hops_that_were_found,_in_r²SCAN_at_the_lower_cutoff_eV": [1.92, 2.0]}, {"charge": "0", "start": {"it_is": "a peroxide ion", "bonds": ["O–O at 1.498 Å"], "its_anions": [{"atom": "O", "its_metals_(and_how_many_O_each_has)": "Ga at 1.87 Å (4 O), Ga at 2.05 Å (5 O)", "Bader_charge_e": -0.74}, {"atom": "O", "its_metals_(and_how_many_O_each_has)": "Ga at 1.96 Å (5 O)", "Bader_charge_e": -0.7}]}, "other_charges'_lowest_forms,_with_electrons_at_the_conduction_edge": {"−1": {"away_Å": 3.8, "over_this_start,_with_that_move_but_no_barrier_eV": {"HSE06, relaxed": -1.37}}, "−2": {"away_Å": 3.6, "over_this_start,_with_that_move_but_no_barrier_eV": {"r²SCAN": -3.37, "HSE06": -3.84, "DD-PBE0": -4.98, "HISS": -4.87, "HSE06, relaxed": -3.89}}}, "search": "36 relaxations at neighbouring places, 17 NEBs and 23 saddles, some of which may be the same", "hops": [{"hop": "the O–O bond passes to another pair of O", "saddles_on_the_way": 1, "film's_change": {"furthest_move": "O by 1.74 Å", "move_over_0.5_Å": "4 O", "bonds_broken": "1 Ga–O", "bonds_made": "3 Ga–O"}, "saddle": {"its_unstable_mode_moves_most": "O", "bonds": ["O–O at 2.073 Å", "O–O at 1.868 Å"], "its_anions": [{"atom": "O", "its_metals_(and_how_many_O_each_has)": "Ga at 1.85 Å (4 O), Ga at 1.90 Å (5 O), Ga at 2.23 Å (5 O)", "Bader_charge_e": -1.14}, {"atom": "O", "its_metals_(and_how_many_O_each_has)": "Ga at 1.94 Å (5 O), Ga at 1.99 Å (5 O), Ga at 2.29 Å (5 O)", "Bader_charge_e": -0.96}, {"atom": "O", "its_metals_(and_how_many_O_each_has)": "Ga at 1.89 Å (5 O), Ga at 1.97 Å (5 O)", "Bader_charge_e": -0.7}], "moving_O's_metals": "Ga at 1.89 Å (5 O), Ga at 1.97 Å (5 O)", "atoms_within_3.5_Å_of_the_moving_O_xyz": "O 0.00 0.00 0.00; O 0.40 -1.82 -0.17; Ga -0.72 -1.17 1.29; Ga 0.92 -0.58 -1.64; O -0.70 1.95 0.05; O 0.00 0.75 -2.57; O 2.49 0.34 -1.06; O -2.30 -0.20 1.53; Ga -2.34 1.41 0.73; O 0.18 -1.02 2.89; Ga -1.48 1.78 -2.03; O 2.41 0.69 1.81; O -2.97 1.15 -0.99; Ga 3.37 -0.36 0.45; Ga 0.44 3.47 -0.06", "imaginary_wavenumber_cm⁻¹": 238}, "end": {"it_is": "a peroxide ion", "bonds": ["O–O at 1.524 Å"], "its_anions": [{"atom": "O", "its_metals_(and_how_many_O_each_has)": "Ga at 1.86 Å (4 O), Ga at 1.91 Å (5 O)", "Bader_charge_e": -0.77}, {"atom": "O", "its_metals_(and_how_many_O_each_has)": "Ga at 1.97 Å (5 O), Ga at 2.06 Å (5 O)", "Bader_charge_e": -0.7}]}, "end_over_the_start_eV": {"r²SCAN": 0.13, "HSE06": 0.17, "DD-PBE0": 0.18, "HISS": 0.23, "HSE06, relaxed": 0.17}, "barrier_eV": {"r²SCAN": 0.85, "HSE06": 1.22, "DD-PBE0": 1.33, "HISS": 1.53, "HSE06, relaxed": 1.23}, "barrier's_range_across_methods": {"eV": 0.68, "percent_of_their_mean": 55}, "zero-point_change_eV": -0.04, "rates": {"100 °C": {"prefactor_THz": 16.0, "log10_of_the_rate_per_second": {"r²SCAN": 1.7, "HSE06": -3.3, "DD-PBE0": -4.7, "HISS": -7.4, "HSE06, relaxed": -3.4}, "range_in_decades": 9.1}, "250 °C": {"prefactor_THz": 14.0, "log10_of_the_rate_per_second": {"r²SCAN": 4.9, "HSE06": 1.4, "DD-PBE0": 0.4, "HISS": -1.6, "HSE06, relaxed": 1.3}, "range_in_decades": 6.5}, "400 °C": {"prefactor_THz": 13.0, "log10_of_the_rate_per_second": {"r²SCAN": 6.7, "HSE06": 3.9, "DD-PBE0": 3.2, "HISS": 1.7, "HSE06, relaxed": 3.9}, "range_in_decades": 5.1}}}], "barriers_of_the_other_hops_that_were_found,_in_r²SCAN_at_the_lower_cutoff_eV": [0.87, 1.03, 1.3, 1.86, 2.57], "notes": ["In r²SCAN, HSE06, DD-PBE0, HISS and relaxed HSE06, another charge's lowest form lies under the top of every hop that was found, so it may sooner change its charge in a film that has free electrons. Doing so in place may take more."]}], "note_on_the_runs": "A run of rough relaxations has up to four, with the time of all and the steps of the longest.", "run_times": ["rough r²SCAN relaxations of a search, in our DFT code, 15 runs (181 atoms): 299 to 1,846 s each on 4 vCPUs (AMD EPYC, Intel Xeon).", "rough r²SCAN bands, with their saddles and descents, in our DFT code, 35 runs (181 atoms): 315 to 9,319 s each on 4 vCPUs (AMD EPYC, Intel Xeon).", "r²SCAN saddle search and single point, in our DFT code, 3 runs (181 atoms): 647 to 1,186 s each on 8 vCPUs (Intel Xeon).", "single points in HSE06, DD-PBE0, HISS, with the search for lower states, in our DFT code, 4 runs (181 atoms): 664 to 837 s each on 16 vCPUs (AMD EPYC).", "HSE06 saddle search and single point, in our DFT code, 3 runs (181 atoms): 816 to 1,087 s each on 16 vCPUs (AMD EPYC, Intel Xeon).", "r²SCAN relaxation and single point, in our DFT code, 3 runs (181 atoms): 513 to 621 s each on 8 vCPUs (Intel Xeon).", "single points in HSE06, DD-PBE0, HISS, with the search for lower states, in our DFT code, 2 runs (181 atoms): 37 to 39 s each on one H100.", "HSE06 relaxation and single point, in our DFT code, 3 runs (181 atoms): 379 to 1,811 s each on 16 vCPUs (AMD EPYC, Intel Xeon).", "the whole cell's rough r²SCAN force constants, by finite differences, in our DFT code, 7 runs (181 atoms): 180 to 223 s each on one H100.", "single points in r²SCAN, HSE06, DD-PBE0, HISS, with the search for lower states, in our DFT code, 4 runs (181 atoms): 37 to 55 s each on one H100."]}